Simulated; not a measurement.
{"series": "Wet etching by two HF, with 3 further water molecules: Si–OSiH₃, with OH or F on the centre", "what_changes": "the number of F groups on the centre", "about": "These values are gathered from the members' own records, and the series may have further members that aren't given here. A pair of members is compared in the methods that have both. The methods disagree on it if two put it in opposite orders, each by more than any stated margin, and it's otherwise too close to tell if one is within that margin. Signs are counted likewise. A percentage is null where the mean size is within the margin. Agreement between methods doesn't show that they're right.", "quantities": [{"quantity": "the free-energy barrier at 25 °C, in kJ/mol, as the largest rise from the separate reactants, their complex or an intermediate", "methods_and_checks": ["Each cluster is a free molecule, whose name gives the bond that breaks after a dash, or as atoms 1 and 2 of its SMILES, and one step's rate isn't a film's etch rate. The functionals' values are def2-TZVPD single points by PySCF 2.15.1, in SMD water unless another continuum is named, on B3LYP-D4's structures, which a learned potential proposed, and with B3LYP-D4's vibrations. Any CCSD(T) is Psi4 1.11's DLPNO, with MP2's correction to the basis limit and ωB97M-V's solvation. The separate reactants are the cluster alone, and the etchant with its waters, each at 1 mol/L but for water, which is pure. Every method's barrier is along the path whose top is the lowest found by ωB97M-V, though it may start from a minimum beside that path, and every method's highest free energy is on that same path, which needn't be the lowest by the other methods. These calculations missed their check against measurements. ωB97M-V's barriers are 13 kJ/mol (17%) off on average for molecules in water, and order 49 of 53 clearly different pairs rightly, but its differences are about as far off as the measured ones are large. Against films' etch rates it's 27 kJ/mol (30%) off for Si, Ge and their compounds, and 44 (54%) too low for metals' oxides. It orders only 24 of 35 clear pairs of films rightly, and wrongly makes nitride faster than silica in dilute HF, and Ge slower than Si in H₂O₂.", "The etchant's parts start together, and the cost of bringing them together from a dilute bath is left out."], "members": [{"member": "Si(OH)₃–OSiH₃", "note": "Associative. Its zero leaves out the coming together of HF and HF from a dilute bath, whose free energy is +4 kJ/mol by ωB97M-V at 1 mol/L, from three waters round each.", "ωB97M-V": 57.1, "PBE0-D3(BJ)": 60.8, "r²SCAN-D4": 51.8, "LC-ωPBE-D3(BJ)": 62.2, "CCSD(T)": 66.6, "ωB97M-V in C-PCM": 66.3}, {"member": "Si(OH)₂F–OSiH₃", "note": "Associative. Its zero leaves out the coming together of HF and HF from a dilute bath, whose free energy is +4 kJ/mol by ωB97M-V at 1 mol/L, from three waters round each.", "ωB97M-V": 46.9, "PBE0-D3(BJ)": 48.7, "r²SCAN-D4": 40.0, "LC-ωPBE-D3(BJ)": 52.2, "CCSD(T)": 55.7, "ωB97M-V in C-PCM": 56.5}, {"member": "Si(OH)F₂–OSiH₃", "note": "Associative. Its zero leaves out the coming together of HF and HF from a dilute bath, whose free energy is +4 kJ/mol by ωB97M-V at 1 mol/L, from three waters round each. Its record lists a doubt.", "ωB97M-V": 36.3, "PBE0-D3(BJ)": 39.9, "r²SCAN-D4": 30.4, "LC-ωPBE-D3(BJ)": 39.6, "CCSD(T)": 47.0, "ωB97M-V in C-PCM": 50.1}, {"member": "SiF₃–OSiH₃", "note": "Associative. Its zero leaves out the coming together of HF and HF from a dilute bath, whose free energy is +4 kJ/mol by ωB97M-V at 1 mol/L, from three waters round each.", "ωB97M-V": 28.5, "PBE0-D3(BJ)": 39.5, "r²SCAN-D4": 22.1, "LC-ωPBE-D3(BJ)": 31.7, "CCSD(T)": 42.3, "ωB97M-V in C-PCM": 51.3}], "agreement": {"margin": 4.0, "all methods": {"on_each_member's_sign": {"agree": 4, "disagree": 0}, "on_each_pair's_order": {"agree": 5, "disagree": 0, "too_close_to_tell": 1}}, "PBE0-D3(BJ) against ωB97M-V": {"on_each_member's_sign": {"agree": 4, "disagree": 0}, "on_each_pair's_order": {"agree": 5, "disagree": 0, "too_close_to_tell": 1}, "mean_difference": 5.03, "mean_absolute_difference_as_percent_of_the_mean_size": 11.9, "mean_absolute_difference_in_changes_between_members_as_percent_of_their_mean_size": 28.7}, "r²SCAN-D4 against ωB97M-V": {"on_each_member's_sign": {"agree": 4, "disagree": 0}, "on_each_pair's_order": {"agree": 6, "disagree": 0}, "mean_difference": -6.12, "mean_absolute_difference_as_percent_of_the_mean_size": 14.5, "mean_absolute_difference_in_changes_between_members_as_percent_of_their_mean_size": 5.5}, "LC-ωPBE-D3(BJ) against ωB97M-V": {"on_each_member's_sign": {"agree": 4, "disagree": 0}, "on_each_pair's_order": {"agree": 6, "disagree": 0}, "mean_difference": 4.23, "mean_absolute_difference_as_percent_of_the_mean_size": 10.0, "mean_absolute_difference_in_changes_between_members_as_percent_of_their_mean_size": 8.4}, "CCSD(T) against ωB97M-V": {"on_each_member's_sign": {"agree": 4, "disagree": 0}, "on_each_pair's_order": {"agree": 6, "disagree": 0}, "mean_difference": 10.7, "mean_absolute_difference_as_percent_of_the_mean_size": 25.4, "mean_absolute_difference_in_changes_between_members_as_percent_of_their_mean_size": 16.8}, "ωB97M-V in C-PCM against ωB97M-V": {"on_each_member's_sign": {"agree": 4, "disagree": 0}, "on_each_pair's_order": {"agree": 5, "disagree": 0, "too_close_to_tell": 1}, "mean_difference": 13.8, "mean_absolute_difference_as_percent_of_the_mean_size": 32.8, "mean_absolute_difference_in_changes_between_members_as_percent_of_their_mean_size": 46.7}}}, {"quantity": "the path's highest free energy above the separate reactants at 25 °C, in kJ/mol", "methods_and_checks": ["Each cluster is a free molecule, whose name gives the bond that breaks after a dash, or as atoms 1 and 2 of its SMILES, and one step's rate isn't a film's etch rate. The functionals' values are def2-TZVPD single points by PySCF 2.15.1, in SMD water unless another continuum is named, on B3LYP-D4's structures, which a learned potential proposed, and with B3LYP-D4's vibrations. Any CCSD(T) is Psi4 1.11's DLPNO, with MP2's correction to the basis limit and ωB97M-V's solvation. The separate reactants are the cluster alone, and the etchant with its waters, each at 1 mol/L but for water, which is pure. Every method's barrier is along the path whose top is the lowest found by ωB97M-V, though it may start from a minimum beside that path, and every method's highest free energy is on that same path, which needn't be the lowest by the other methods. These calculations missed their check against measurements. ωB97M-V's barriers are 13 kJ/mol (17%) off on average for molecules in water, and order 49 of 53 clearly different pairs rightly, but its differences are about as far off as the measured ones are large. Against films' etch rates it's 27 kJ/mol (30%) off for Si, Ge and their compounds, and 44 (54%) too low for metals' oxides. It orders only 24 of 35 clear pairs of films rightly, and wrongly makes nitride faster than silica in dilute HF, and Ge slower than Si in H₂O₂.", "The etchant's parts start together, and the cost of bringing them together from a dilute bath is left out."], "members": [{"member": "Si(OH)₃–OSiH₃", "ωB97M-V": 57.1, "PBE0-D3(BJ)": 60.8, "r²SCAN-D4": 51.8, "LC-ωPBE-D3(BJ)": 62.2, "CCSD(T)": 66.6, "ωB97M-V in C-PCM": 66.3}, {"member": "Si(OH)₂F–OSiH₃", "ωB97M-V": 46.9, "PBE0-D3(BJ)": 48.7, "r²SCAN-D4": 40.0, "LC-ωPBE-D3(BJ)": 52.2, "CCSD(T)": 55.7, "ωB97M-V in C-PCM": 56.5}, {"member": "Si(OH)F₂–OSiH₃", "ωB97M-V": 36.3, "PBE0-D3(BJ)": 39.9, "r²SCAN-D4": 30.4, "LC-ωPBE-D3(BJ)": 39.6, "CCSD(T)": 47.0, "ωB97M-V in C-PCM": 50.1}, {"member": "SiF₃–OSiH₃", "ωB97M-V": 28.5, "PBE0-D3(BJ)": 39.5, "r²SCAN-D4": 22.1, "LC-ωPBE-D3(BJ)": 31.7, "CCSD(T)": 42.3, "ωB97M-V in C-PCM": 51.3}], "agreement": {"margin": 4.0, "all methods": {"on_each_member's_sign": {"agree": 4, "disagree": 0}, "on_each_pair's_order": {"agree": 5, "disagree": 0, "too_close_to_tell": 1}}, "PBE0-D3(BJ) against ωB97M-V": {"on_each_member's_sign": {"agree": 4, "disagree": 0}, "on_each_pair's_order": {"agree": 5, "disagree": 0, "too_close_to_tell": 1}, "mean_difference": 5.03, "mean_absolute_difference_as_percent_of_the_mean_size": 11.9, "mean_absolute_difference_in_changes_between_members_as_percent_of_their_mean_size": 28.7}, "r²SCAN-D4 against ωB97M-V": {"on_each_member's_sign": {"agree": 4, "disagree": 0}, "on_each_pair's_order": {"agree": 6, "disagree": 0}, "mean_difference": -6.12, "mean_absolute_difference_as_percent_of_the_mean_size": 14.5, "mean_absolute_difference_in_changes_between_members_as_percent_of_their_mean_size": 5.5}, "LC-ωPBE-D3(BJ) against ωB97M-V": {"on_each_member's_sign": {"agree": 4, "disagree": 0}, "on_each_pair's_order": {"agree": 6, "disagree": 0}, "mean_difference": 4.23, "mean_absolute_difference_as_percent_of_the_mean_size": 10.0, "mean_absolute_difference_in_changes_between_members_as_percent_of_their_mean_size": 8.4}, "CCSD(T) against ωB97M-V": {"on_each_member's_sign": {"agree": 4, "disagree": 0}, "on_each_pair's_order": {"agree": 6, "disagree": 0}, "mean_difference": 10.7, "mean_absolute_difference_as_percent_of_the_mean_size": 25.4, "mean_absolute_difference_in_changes_between_members_as_percent_of_their_mean_size": 16.8}, "ωB97M-V in C-PCM against ωB97M-V": {"on_each_member's_sign": {"agree": 4, "disagree": 0}, "on_each_pair's_order": {"agree": 5, "disagree": 0, "too_close_to_tell": 1}, "mean_difference": 13.8, "mean_absolute_difference_as_percent_of_the_mean_size": 32.8, "mean_absolute_difference_in_changes_between_members_as_percent_of_their_mean_size": 46.7}}}]}